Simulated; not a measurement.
{"subject": "A step of wet etching: the Zr–N bond of Zr(NH₂)₃–NHZr(NH₂)₃, attacked in water by HF with H₃O⁺, with 3 further water molecules", "context": "The cluster is a free molecule that stands for one site of a nitrogen-rich nitride of Zr, with no lattice to hold it. A metal starts with at most four neighbours here, fewer than it has in many solids, and so may react far more easily than its film. Its levels include its uptake of water, which is taken to be fast, so they aren't like for like with a nonmetal's. It can take up only the case's own few waters, which it shares with any second metal, so it may still have too few. The etchant is met in acidified HF. Clusters and etchants are crossed systematically, so this needn't be a workable etch, and one step's rate isn't a film's etch rate.", "cluster_smiles": "[NH2][Zr]([NH2])([NH2])[NH:2][Zr:1]([NH2])([NH2])[NH2]", "etchant_smiles": "[FH:3].[OH3+]", "numbered_atoms": "1 is the centre, 2 leaves it, and 3 or an atom like it attacks. Protons on N, O, S and halogens are free to move, so the names are of the starting forms.", "total_charge": 1, "method": {"search": "A learned potential (OrbMol-v2), with a correction for the solvent that we fitted to DFT, searched at random for the complexes, intermediates and saddles, with protons passing directly or by way of the other molecules. It kept only paths on which the named etchant breaks the named bond, though a water may bind the centre too, and which leave the cluster's other bonds whole. So an attack by another of the molecules, on another bond or on a capping group may be faster.", "structures_and_vibrations": "B3LYP-D4 in PySCF, in a C-PCM continuum of water with SMD's radii (but at least 2 Å for metals), then converged the lowest candidates, followed each saddle downhill to both its ends by relaxations in short steps, and gave the vibrations, by differences of its forces. Its basis is def2-SVP on H to F, and def2-TZVP on heavier atoms without the main groups' f functions, with diffuse functions on N, chalcogens and halogens. Every structure, vibration and energy here is from DFT or beyond. "}, "no_result": "No relaxation of [NH2][Zr]([NH2])([NH2])[NH][Zr]([NH2])([NH2])[NH2] converged with its bonds intact.", "run_times": ["search by a learned potential (OrbMol-v2) plus a model of solvation (37 atoms): 1,331 s on 32 vCPUs (AMD EPYC).", "search by a learned potential (OrbMol-v2) plus a model of solvation, 4 runs (11 to 22 atoms): 34 to 392 s each on 16 vCPUs (AMD EPYC, Intel Xeon).", "relaxation of the lowest candidates by B3LYP-D4 in C-PCM water, in PySCF, 2 runs (22 atoms): 437 to 2,245 s each on 8 vCPUs (AMD EPYC).", "relaxation of the lowest candidates by B3LYP-D4 in C-PCM water, in PySCF, 3 runs (2 to 15 atoms): 12 to 165 s each on 4 vCPUs (AMD EPYC, Intel Xeon).", "vibrations by B3LYP-D4 in C-PCM water, in PySCF, 3 runs (2 to 15 atoms): 7 to 360 s each on 4 vCPUs (AMD EPYC).", "search by a learned potential (OrbMol-v2) plus a model of solvation (2 atoms): 11 s on 4 vCPUs (AMD EPYC)."]}